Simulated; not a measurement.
{"material": "Fm-3m MgO(100) on F-43m YNiSb(100)", "family": "junctions of semiconductors and insulators", "design": {"substrate": "YNiSb", "film": "MgO", "fit": 1}, "method": "One abrupt interface between two stoichiometric slabs in vacuum, at 0 K, with the film strained to the substrate. Indices are on the axes of each space group's standard setting. Each crystal was relaxed beforehand in r²SCAN+rVV10 in VASP. The learned potential PET-MAD ranked its faces and endings, and with D3 chose the arrangement, and but for magnetic metals and some other magnets set the film's thinning and inner displacements and each slab's far face, which DFT holds as they are. r²SCAN+rVV10 in our DFT code (PAW, 480 eV, dipole correction) relaxed up to 6 Å on each side of the interface, and the same atoms of each slab alone, for up to three pairs of endings. The values are those of the pair with the highest work of separation less the cost of its two cuts, which is the potential's less what the bare slabs gain in DFT. Band edges are those of the unstrained bulk crystals in HSE06, plus any spin–orbit shift from r²SCAN in VASP, lined up by the atoms' potentials in each slab's middle, and followed to the interface along any field there.", "check_against_measurements": {"summary": "The valence offsets were compared with published measurements on 103 pairs, whatever face was measured, and the conduction offsets on 40, many of them derived from measured gaps. They were 0.91 and 0.93 eV off (root mean square). Half of the valence offsets were within 0.38 eV, but 19 missed by over 1 eV, and the worst by 3.9 eV. Sorted afterwards, those with a face that is said to be made neutral by a partly filled plane, or with a warning of a field, did no better than predicting no change, and those with a gap of over 6 eV were about 1.2 eV off. The work and the dipole are unchecked. About a fifth of the library was added after this comparison: most of its magnets, ordered alloys and semimetals, every crystal of over 24 atoms, and those with Pr, Nd or a noble gas.", "properties": {"valence offset": {"bar": "missed, with a mean error in a change of 0.92 eV, against a bar of 0.35 and 1.76 for predicting no change", "least_change_taken_as_resolved": "0.95 eV"}, "conduction offset": {"bar": "missed, with a mean error in a change of 0.70 eV, against a bar of 0.35 and 1.42 for predicting no change", "least_change_taken_as_resolved": "0.95 eV"}}}, "known_limit": "Our DFT code often warns that a k-mesh, which is shifted off Γ, lacks the crystal's symmetry. For 107 bulk crystals with that warning, the HSE06 gaps were within 0.1 eV of VASP's. Its effect on the slabs is untested.", "warnings": ["Nothing tests how far the two crystals would react in time, or whether this interface could be grown. Other faces, endings or oxygen contents can give very different values."], "caution": "Some of these results are doubtful; see the notes after them.", "substrate": {"formula": "YNiSb", "space_group": "F-43m", "lattice_lengths_A": [6.312, 6.312, 6.312], "face": "(100)", "cells_in_the_ending": 2, "outer_planes_before_relaxing": "Ni, Y₂Sb₂ at 1.6 Å", "on_the_relaxed_bare_face": "each element's outermost atom lies at a depth of 0.0 Å for Ni, 1.1 Å for Sb and 1.1 Å for Y", "hse06_gap_eV": 0.4, "r2scan_rvv10_gap_without_spin_orbit_coupling_eV": 0.4, "spin_orbit_coupling_included": true, "bare_ionisation_energy_eV": 3.82, "bare_electron_affinity_eV": 3.42}, "film": {"formula": "MgO", "space_group": "Fm-3m", "lattice_lengths_A": [4.185, 4.185, 4.185], "face": "(100)", "cells_in_the_ending": 1, "outer_planes_before_relaxing": "MgO, MgO at 2.1 Å", "on_the_relaxed_bare_face": "each element's outermost atom lies at a depth of 0.0 Å for O and 0.0 Å for Mg", "note": "The lattice lengths are the unstrained crystal's, and the bare levels the strained film's.", "hse06_gap_eV": 6.69, "r2scan_rvv10_gap_without_spin_orbit_coupling_eV": 5.78, "spin_orbit_coupling_included": false, "bare_ionisation_energy_eV": 6.32, "bare_electron_affinity_eV": -0.37}, "fit": "9 cells of MgO(100) on 4 of YNiSb(100), with [01-1] along [01-1], in 79.7 Å² and 246 atoms; the film is strained by +0.6% and +0.6% in the plane and −0.1% along its normal", "values": {"valence_offset_eV": -3.88, "conduction_offset_eV": 2.41, "work_of_separation_J_per_m2": 0.8, "shortest_distance_across_A": 1.99, "interface_dipole_eV": -1.38, "alignment": "straddling (type I), with the lower conduction edge in YNiSb and the higher valence edge in YNiSb"}, "standard_errors": {}, "definitions": {"valence_offset_eV": "The film's valence edge less the substrate's.", "conduction_offset_eV": "The film's conduction edge less the substrate's.", "work_of_separation_J_per_m2": "The energy to part the interface into two relaxed slabs, with the film still strained.", "shortest_distance_across_A": "The shortest distance between an atom of the substrate and one of the film.", "interface_dipole_eV": "How far joining raises the film's levels against the substrate's, from where a common vacuum level puts them."}, "search": ["the learned potential PET-MAD, with D3's dispersion, relaxed 32 placings, and has a work of separation of 0.83 J/m² for this one", "YNiSb(100) is made neutral by a partly filled outer plane, and ends, before relaxing and in 2 cells of its face, in Ni, Y₂Sb₂ at 1.6 Å", "MgO ends, before relaxing and in one cell of its face, in MgO, MgO at 2.1 Å"], "other_endings": [], "bonding": "shortest distance across 1.99 Å (O–Ni, the film's atom first); contacts within 1.17 times their covalent radii and 0.7 Å of both atoms' shortest: O–Ni 2.5 per nm² at 1.99 Å, Mg–Ni 2.5 per nm² at 2.51 Å, O–Y 2.5 per nm² at 2.88–2.90 Å, Mg–Y 5.0 per nm² at 3.51 Å", "structure": {"cell_A": [[0.0, 8.927, 0.0], [-8.927, 0.0, 0.0], [0.0, 0.0, 53.76]], "symbols": "Ni Y Sb Y Sb Ni Ni Y Sb Y Sb Ni Ni Y Sb Y Sb Ni Ni Y Sb Y Sb Ni Ni Y Sb Y Sb Ni Ni Y Sb Y Sb Ni Ni Y Sb Y Sb Ni Ni Y Sb Y Sb Ni Ni Y Sb Y Sb Ni Ni Y Sb Y Sb Ni Ni Y Sb Y Sb Ni Ni Y Sb Y Sb Ni Ni Y Sb Y Sb Ni Ni Y Sb Y Sb Ni Mg O Mg O Mg O Mg O Mg O Mg O Mg O Mg O Mg O Mg O Mg O Mg O Mg O Mg O Mg O Mg O Mg O Mg O Mg O Mg O Mg O Mg O Mg O Mg O Mg O Mg O Mg O Mg O Mg O Mg O Mg O Mg O Mg O Mg O Mg O Mg O Mg O Mg O Mg O Mg O Mg O Mg O Mg O Mg O Mg O Mg O Mg O Mg O Mg O Mg O Mg O Mg O Mg O Mg O Mg O Mg O Mg O Mg O Mg O Mg O Mg O Mg O Mg O Mg O Mg O Mg O Mg O Mg O Mg O Mg O Mg O Mg O Mg O Mg O Mg O Mg O Mg O Mg O Mg O Mg O Mg O", "substrate_atoms": 84, "positions_from_the_learned_potential_A": [[-2.23, 4.47, 6.85], [-0.09, 0.0, 8.03], [-2.23, 2.24, 7.98], [-8.84, 4.47, 8.03], [-6.7, 2.22, 7.98], [-8.93, 6.7, 9.6], [-0.0, 2.23, 9.6], [-2.23, 6.69, 11.16], [-8.92, 4.46, 11.16], [-2.23, 2.24, 11.16], [-0.01, 0.0, 11.16], [-2.23, 4.46, 12.73], [-6.69, 4.46, 12.73], [-0.0, 0.0, 14.31], [-2.23, 2.23, 14.31], [0.0, 4.46, 14.31], [-2.23, 6.69, 14.31], [-0.0, 6.69, 15.88], [-0.0, 2.23, 15.88], [-6.69, 2.23, 17.46], [0.0, 4.46, 17.46], [-2.23, 2.23, 17.46], [0.0, 0.0, 17.46], [-2.23, 4.46, 19.04], [-6.69, 4.46, 19.04], [-0.0, 0.0, 20.62], [-2.23, 2.23, 20.62], [0.0, 4.46, 20.62], [-2.23, 6.69, 20.62], [0.0, 6.69, 22.2], [0.0, 2.23, 22.2], [-6.7, 2.25, 23.8], [-8.92, 4.47, 23.81], [-6.69, 6.68, 23.8], [-0.0, 8.92, 23.72], [-2.23, 4.46, 25.35], [-6.7, 4.46, 25.44], [-8.92, 8.74, 26.8], [-2.24, 2.24, 26.82], [-0.04, 4.5, 27.04], [-6.81, 2.24, 27.02], [-0.19, 1.91, 28.22], [-6.69, 0.0, 6.85], [-4.55, 4.47, 8.03], [-6.7, 6.71, 7.98], [-4.38, 0.0, 8.03], [-2.23, 6.69, 7.98], [-4.46, 2.23, 9.6], [-4.46, 6.7, 9.6], [-6.69, 2.22, 11.16], [-4.46, 8.93, 11.16], [-6.7, 6.7, 11.16], [-4.47, 4.46, 11.16], [-6.69, 0.0, 12.73], [-2.23, 0.0, 12.73], [-4.46, 4.46, 14.31], [-6.69, 6.69, 14.31], [-4.46, 0.0, 14.31], [-6.69, 2.23, 14.31], [-4.46, 2.23, 15.88], [-4.46, 6.69, 15.88], [-2.23, 6.69, 17.46], [-4.46, 0.0, 17.46], [-6.69, 6.69, 17.46], [-4.46, 4.46, 17.46], [-6.69, 0.0, 19.04], [-2.23, 0.0, 19.04], [-4.46, 4.46, 20.62], [-6.69, 6.69, 20.62], [-4.46, 0.0, 20.62], [-6.69, 2.23, 20.62], [-4.46, 2.23, 22.2], [-4.46, 6.69, 22.2], [-2.24, 6.68, 23.73], [-4.47, 0.0, 23.72], [-2.23, 2.25, 23.73], [-4.47, 4.45, 23.81], [-6.7, 0.0, 25.31], [-2.24, 8.93, 25.23], [-4.43, 4.42, 27.04], [-6.59, 6.69, 27.02], [-4.47, 0.18, 26.79], [-2.24, 6.69, 26.82], [-4.29, 7.02, 28.22], [-5.22, 0.0, 46.9], [-3.73, 1.49, 46.91], [-3.73, 1.49, 44.81], [-5.22, 0.0, 44.8], [-2.25, 2.98, 42.73], [-3.73, 1.49, 42.71], [-3.73, 1.49, 40.63], [-5.22, 2.98, 40.63], [-5.22, 0.0, 38.54], [-3.73, 1.49, 38.54], [-3.73, 1.49, 36.45], [-2.24, 0.0, 36.45], [-5.21, 8.93, 34.37], [-3.72, 1.49, 34.37], [-3.72, 1.49, 32.26], [-5.2, 8.91, 32.33], [-5.27, 8.92, 30.25], [-3.74, 1.44, 30.18], [-5.22, 2.98, 46.9], [-3.73, 4.46, 46.91], [-3.73, 4.46, 44.81], [-5.22, 2.98, 44.8], [-2.25, 5.95, 42.73], [-3.73, 4.46, 42.71], [-3.73, 4.46, 40.63], [-5.22, 5.95, 40.63], [-5.22, 2.98, 38.54], [-3.73, 4.46, 38.54], [-3.73, 4.46, 36.45], [-2.24, 2.98, 36.45], [-5.21, 2.98, 34.36], [-3.72, 4.46, 34.36], [-3.72, 4.45, 32.23], [-5.2, 2.98, 32.29], [-5.24, 2.91, 30.17], [-3.77, 4.43, 30.01], [-5.22, 5.95, 46.9], [-3.73, 7.44, 46.91], [-3.73, 7.44, 44.81], [-5.22, 5.95, 44.8], [-2.25, 0.0, 42.73], [-3.73, 7.44, 42.71], [-3.73, 7.44, 40.63], [-5.22, 0.0, 40.63], [-5.22, 5.95, 38.54], [-3.73, 7.44, 38.54], [-3.73, 7.44, 36.45], [-2.24, 5.95, 36.45], [-5.21, 5.94, 34.36], [-3.72, 7.43, 34.37], [-3.73, 7.42, 32.27], [-5.21, 5.94, 32.29], [-5.33, 5.92, 30.22], [-3.78, 7.43, 30.15], [-2.25, 0.0, 46.9], [-0.76, 1.49, 46.91], [-0.76, 1.49, 44.81], [-2.25, 0.0, 44.8], [-8.2, 2.98, 42.73], [-0.76, 1.49, 42.71], [-0.76, 1.49, 40.63], [-2.24, 2.98, 40.63], [-2.24, 0.0, 38.54], [-0.76, 1.49, 38.54], [-0.76, 1.49, 36.45], [-8.19, 0.0, 36.45], [-2.24, 0.0, 34.35], [-0.77, 1.5, 34.37], [-0.76, 1.5, 32.27], [-2.24, 0.0, 32.26], [-2.25, 8.93, 30.12], [-0.72, 1.5, 30.15], [-2.25, 2.98, 46.9], [-0.76, 4.46, 46.91], [-0.76, 4.46, 44.81], [-2.25, 2.98, 44.8], [-8.2, 5.95, 42.73], [-0.76, 4.46, 42.71], [-0.76, 4.46, 40.63], [-2.24, 5.95, 40.63], [-2.24, 2.98, 38.54], [-0.76, 4.46, 38.54], [-0.76, 4.46, 36.45], [-8.19, 2.98, 36.45], [-2.24, 2.98, 34.35], [-0.77, 4.47, 34.36], [-0.77, 4.47, 32.23], [-2.23, 2.99, 32.22], [-2.26, 2.96, 30.01], [-0.71, 4.5, 30.01], [-2.25, 5.95, 46.9], [-0.76, 7.44, 46.91], [-0.76, 7.44, 44.81], [-2.25, 5.95, 44.8], [-8.2, 0.0, 42.73], [-0.76, 7.44, 42.71], [-0.76, 7.44, 40.63], [-2.24, 0.0, 40.63], [-2.24, 5.95, 38.54], [-0.76, 7.44, 38.54], [-0.76, 7.44, 36.45], [-8.19, 5.95, 36.45], [-2.25, 5.95, 34.35], [-0.77, 7.44, 34.37], [-0.77, 7.44, 32.26], [-2.26, 5.94, 32.21], [-2.23, 5.96, 30.02], [-0.75, 7.49, 30.18], [-8.2, 0.0, 46.9], [-6.71, 1.49, 46.91], [-6.71, 1.49, 44.81], [-8.2, 0.0, 44.8], [-5.22, 2.98, 42.73], [-6.71, 1.49, 42.71], [-6.71, 1.49, 40.63], [-8.19, 2.98, 40.63], [-8.19, 0.0, 38.54], [-6.71, 1.49, 38.54], [-6.71, 1.49, 36.45], [-5.22, 0.0, 36.45], [-8.21, 0.0, 34.37], [-6.7, 1.49, 34.38], [-6.7, 1.49, 32.33], [-8.22, 0.02, 32.33], [-8.15, 0.01, 30.25], [-6.68, 1.47, 30.33], [-8.2, 2.98, 46.9], [-6.71, 4.46, 46.91], [-6.71, 4.46, 44.81], [-8.2, 2.98, 44.8], [-5.22, 5.95, 42.73], [-6.71, 4.46, 42.71], [-6.71, 4.46, 40.63], [-8.19, 5.95, 40.63], [-8.19, 2.98, 38.54], [-6.71, 4.46, 38.54], [-6.71, 4.46, 36.45], [-5.22, 2.98, 36.45], [-8.2, 2.98, 34.36], [-6.71, 4.47, 34.37], [-6.71, 4.47, 32.3], [-8.21, 2.99, 32.29], [-8.09, 3.01, 30.23], [-6.71, 4.47, 30.24], [-8.2, 5.95, 46.9], [-6.71, 7.44, 46.91], [-6.71, 7.44, 44.81], [-8.2, 5.95, 44.8], [-5.22, 0.0, 42.73], [-6.71, 7.44, 42.71], [-6.71, 7.44, 40.63], [-8.19, 0.0, 40.63], [-8.19, 5.95, 38.54], [-6.71, 7.44, 38.54], [-6.71, 7.44, 36.45], [-5.22, 5.95, 36.45], [-8.21, 5.95, 34.36], [-6.71, 7.44, 34.38], [-6.72, 7.44, 32.33], [-8.22, 5.95, 32.29], [-8.18, 6.01, 30.17], [-6.74, 7.46, 30.33]], "relaxed_positions_A": [[-2.23, 4.47, 6.85], [-0.09, 0.0, 8.03], [-2.23, 2.24, 7.98], [-8.84, 4.47, 8.03], [-6.7, 2.22, 7.98], [-8.93, 6.7, 9.6], [-0.0, 2.23, 9.6], [-2.23, 6.69, 11.16], [-8.92, 4.46, 11.16], [-2.23, 2.24, 11.16], [-0.01, 0.0, 11.16], [-2.23, 4.46, 12.73], [-6.69, 4.46, 12.73], [0.0, 0.0, 14.31], [-2.23, 2.23, 14.31], [0.0, 4.46, 14.31], [-2.23, 6.69, 14.31], [0.0, 6.69, 15.88], [0.0, 2.23, 15.88], [-6.69, 2.23, 17.46], [0.0, 4.46, 17.46], [-2.23, 2.23, 17.46], [0.0, 0.0, 17.46], [-2.23, 4.46, 19.04], [-6.69, 4.46, 19.04], [0.0, 0.0, 20.62], [-2.23, 2.23, 20.62], [0.0, 4.46, 20.62], [-2.23, 6.69, 20.62], [0.0, 6.69, 22.2], [0.0, 2.23, 22.2], [-6.71, 2.25, 23.8], [-8.92, 4.47, 23.83], [-6.69, 6.67, 23.8], [0.0, 8.92, 23.74], [-2.23, 4.46, 25.34], [-6.7, 4.46, 25.45], [-8.92, 8.75, 26.85], [-2.25, 2.24, 26.81], [-0.06, 4.5, 27.1], [-6.81, 2.24, 27.02], [-0.23, 1.89, 28.25], [-6.69, 0.0, 6.85], [-4.55, 4.47, 8.03], [-6.7, 6.71, 7.98], [-4.38, 0.0, 8.03], [-2.23, 6.69, 7.98], [-4.46, 2.23, 9.6], [-4.46, 6.7, 9.6], [-6.69, 2.22, 11.16], [-4.46, 8.93, 11.16], [-6.7, 6.7, 11.16], [-4.47, 4.46, 11.16], [-6.69, 0.0, 12.73], [-2.23, 0.0, 12.73], [-4.46, 4.46, 14.31], [-6.69, 6.69, 14.31], [-4.46, 0.0, 14.31], [-6.69, 2.23, 14.31], [-4.46, 2.23, 15.88], [-4.46, 6.69, 15.88], [-2.23, 6.69, 17.46], [-4.46, 0.0, 17.46], [-6.69, 6.69, 17.46], [-4.46, 4.46, 17.46], [-6.69, 0.0, 19.04], [-2.23, 0.0, 19.04], [-4.46, 4.46, 20.62], [-6.69, 6.69, 20.62], [-4.46, 0.0, 20.62], [-6.69, 2.23, 20.62], [-4.46, 2.23, 22.2], [-4.46, 6.69, 22.2], [-2.24, 6.68, 23.72], [-4.47, 0.01, 23.74], [-2.23, 2.25, 23.72], [-4.47, 4.45, 23.84], [-6.7, -0.0, 25.31], [-2.23, 8.93, 25.23], [-4.41, 4.43, 27.1], [-6.59, 6.68, 27.01], [-4.48, 0.18, 26.85], [-2.22, 6.69, 26.81], [-4.24, 7.04, 28.25], [-5.22, 0.0, 46.91], [-3.73, 1.49, 46.93], [-3.73, 1.49, 44.83], [-5.22, 0.0, 44.81], [-2.24, 2.98, 42.74], [-3.73, 1.49, 42.72], [-3.73, 1.49, 40.64], [-5.22, 2.98, 40.64], [-5.22, 0.0, 38.55], [-3.73, 1.49, 38.55], [-3.73, 1.49, 36.46], [-2.24, 0.0, 36.46], [-5.21, 8.93, 34.38], [-3.72, 1.49, 34.36], [-3.72, 1.49, 32.25], [-5.2, 8.91, 32.33], [-5.27, 8.92, 30.26], [-3.74, 1.43, 30.16], [-5.22, 2.98, 46.91], [-3.73, 4.46, 46.93], [-3.73, 4.46, 44.83], [-5.22, 2.98, 44.81], [-2.24, 5.95, 42.74], [-3.73, 4.46, 42.72], [-3.73, 4.46, 40.64], [-5.22, 5.95, 40.64], [-5.22, 2.98, 38.55], [-3.73, 4.46, 38.55], [-3.73, 4.46, 36.46], [-2.24, 2.98, 36.46], [-5.21, 2.98, 34.37], [-3.72, 4.46, 34.36], [-3.72, 4.46, 32.23], [-5.19, 2.99, 32.28], [-5.24, 2.91, 30.16], [-3.78, 4.43, 29.92], [-5.22, 5.95, 46.91], [-3.73, 7.44, 46.93], [-3.73, 7.44, 44.83], [-5.22, 5.95, 44.81], [-2.24, 0.0, 42.74], [-3.73, 7.44, 42.72], [-3.73, 7.44, 40.64], [-5.22, 0.0, 40.64], [-5.22, 5.95, 38.55], [-3.73, 7.44, 38.55], [-3.73, 7.44, 36.46], [-2.24, 5.95, 36.46], [-5.21, 5.94, 34.37], [-3.72, 7.43, 34.37], [-3.73, 7.43, 32.27], [-5.2, 5.93, 32.28], [-5.33, 5.93, 30.22], [-3.77, 7.43, 30.14], [-2.25, 0.0, 46.91], [-0.76, 1.49, 46.93], [-0.76, 1.49, 44.83], [-2.25, 0.0, 44.81], [-8.2, 2.98, 42.74], [-0.76, 1.49, 42.72], [-0.76, 1.49, 40.64], [-2.24, 2.98, 40.64], [-2.24, 0.0, 38.55], [-0.76, 1.49, 38.55], [-0.76, 1.49, 36.46], [-8.19, 0.0, 36.46], [-2.24, 0.0, 34.36], [-0.77, 1.5, 34.37], [-0.76, 1.5, 32.27], [-2.24, 0.0, 32.25], [-2.24, 8.93, 30.15], [-0.72, 1.5, 30.14], [-2.25, 2.98, 46.91], [-0.76, 4.46, 46.93], [-0.76, 4.46, 44.83], [-2.25, 2.98, 44.81], [-8.2, 5.95, 42.74], [-0.76, 4.46, 42.72], [-0.76, 4.46, 40.64], [-2.24, 5.95, 40.64], [-2.24, 2.98, 38.55], [-0.76, 4.46, 38.55], [-0.76, 4.46, 36.46], [-8.19, 2.98, 36.46], [-2.24, 2.98, 34.36], [-0.77, 4.47, 34.36], [-0.76, 4.47, 32.23], [-2.23, 3.0, 32.19], [-2.27, 2.95, 30.0], [-0.7, 4.5, 29.92], [-2.25, 5.95, 46.91], [-0.76, 7.44, 46.93], [-0.76, 7.44, 44.83], [-2.25, 5.95, 44.81], [-8.2, 0.0, 42.74], [-0.76, 7.44, 42.72], [-0.76, 7.44, 40.64], [-2.24, 0.0, 40.64], [-2.24, 5.95, 38.55], [-0.76, 7.44, 38.55], [-0.76, 7.44, 36.46], [-8.19, 5.95, 36.46], [-2.24, 5.95, 34.36], [-0.77, 7.43, 34.36], [-0.76, 7.44, 32.25], [-2.25, 5.93, 32.19], [-2.21, 5.97, 30.01], [-0.74, 7.5, 30.17], [-8.2, 0.0, 46.91], [-6.71, 1.49, 46.93], [-6.71, 1.49, 44.83], [-8.2, 0.0, 44.81], [-5.22, 2.98, 42.74], [-6.71, 1.49, 42.72], [-6.71, 1.49, 40.64], [-8.19, 2.98, 40.64], [-8.19, 0.0, 38.55], [-6.71, 1.49, 38.55], [-6.71, 1.49, 36.46], [-5.22, 0.0, 36.46], [-8.21, 0.0, 34.38], [-6.7, 1.5, 34.38], [-6.69, 1.49, 32.33], [-8.21, 0.02, 32.33], [-8.14, 0.01, 30.26], [-6.68, 1.47, 30.33], [-8.2, 2.98, 46.91], [-6.71, 4.46, 46.93], [-6.71, 4.46, 44.83], [-8.2, 2.98, 44.81], [-5.22, 5.95, 42.74], [-6.71, 4.46, 42.72], [-6.71, 4.46, 40.64], [-8.19, 5.95, 40.64], [-8.19, 2.98, 38.55], [-6.71, 4.46, 38.55], [-6.71, 4.46, 36.46], [-5.22, 2.98, 36.46], [-8.2, 2.98, 34.37], [-6.71, 4.46, 34.37], [-6.71, 4.46, 32.29], [-8.21, 2.99, 32.28], [-8.08, 3.0, 30.22], [-6.71, 4.46, 30.22], [-8.2, 5.95, 46.91], [-6.71, 7.44, 46.93], [-6.71, 7.44, 44.83], [-8.2, 5.95, 44.81], [-5.22, 0.0, 42.74], [-6.71, 7.44, 42.72], [-6.71, 7.44, 40.64], [-8.19, 0.0, 40.64], [-8.19, 5.95, 38.55], [-6.71, 7.44, 38.55], [-6.71, 7.44, 36.46], [-5.22, 5.95, 36.46], [-8.21, 5.95, 34.37], [-6.71, 7.43, 34.38], [-6.72, 7.44, 32.32], [-8.22, 5.94, 32.28], [-8.17, 6.02, 30.16], [-6.73, 7.46, 30.33]], "largest_force_eV_per_A": 0.058}, "notes_on_the_results": {"warnings": ["YNiSb's bare levels, and so the dipole, are those of its partly filled plane, and may be far from a real surface's. So may the line-up, where the crystals hardly bond."]}, "run_times": ["structure search with the learned potential PET-MAD and D3 (246 atoms): 392 s on 16 vCPUs (AMD EPYC).", "r²SCAN+rVV10 potentials and edges of a bulk crystal in our DFT code, 2 runs (2 to 3 atoms): 6 to 7 s each on 16 vCPUs (Intel Xeon).", "HSE06 band edges of a bulk crystal in our DFT code, 2 runs (2 to 3 atoms): 4 to 7 s each on 16 vCPUs (AMD EPYC).", "r²SCAN+rVV10 relaxation of a slab in our DFT code, 3 runs (84 to 246 atoms): 95 to 789 s each on 16 vCPUs (AMD EPYC, Intel Xeon).", "r²SCAN+rVV10 single point of a slab in our DFT code (246 atoms): 560 s on 60 vCPUs (Intel Xeon).", "r²SCAN+rVV10 single point of a slab in our DFT code, 2 runs (84 to 162 atoms): 93 to 133 s each on 16 vCPUs (AMD EPYC, Intel Xeon)."]}